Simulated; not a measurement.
{"formula": "FrGaSeS", "space_group": "P-1", "property": "relaxed structure and formation energy", "method": {"name": "r²SCAN+rVV10", "program": "dft", "known_error": "On compounds with a large volume per atom in our tests, it missed measured formation enthalpies by 0.06 eV per atom and volumes by 1.7% on average."}, "notes": ["The values with spin–orbit coupling rest on a further run, with no atom moved. All the others leave it out.", "The hull is built from a list of measured and predicted phases of these elements, in the same method. Most of those were relaxed by a learned potential and then loosely by DFT, which in a few left the potential's cell as it was.", "Our list of phases has no other structure of this formula, so none was compared.", "Nearly all the compounds of Fr from which the hull is built are copies of like elements' compounds, so a missing competing phase is likelier than usual.", "Francium has no stable isotope, so this crystal is radioactive.", "The gap in r²SCAN+rVV10 is typically 20 to 30% too narrow, by our tests."], "values": {"formation_energy_eV_per_atom": -1.18, "energy_above_hull_meV_per_atom": 0, "band_gap_eV": 3.09, "gap_is_direct": false, "least_direct_gap_eV": 3.14, "density_g_per_cm3": 5.11, "volume_Å3_per_atom": 32.8, "magnetic_order": "none", "formation_energy_with_spin_orbit_eV_per_atom": -1.18, "band_gap_with_spin_orbit_eV": 3.07, "least_direct_gap_with_spin_orbit_eV": 3.1, "dimensions_of_bonding": 3, "is_polar": false, "nearest_neighbours_Å": {"Ga–S": 2.29, "Ga–Se": 2.41, "Fr–S": 3.66}, "neighbours": {"Fr": "4 S at 3.66 to 3.74 Å and 4 Se at 3.81 to 3.95 Å [1 more Se at 4.46 Å]", "Ga": "2 S at 2.29 Å and 2 Se at 2.41 Å [GaS₂Se₂ tetrahedron, angles 99 to 115°]", "Se": "2 Ga at 2.41 Å (79° apart) and 4 Fr at 3.81 to 3.95 Å", "S": "2 Ga at 2.29 Å (81° apart) and 4 Fr at 3.66 to 3.74 Å"}, "shortest_distances_of_other_pairs_Å": {"Ga–Ga": 2.97}, "lowest_mixture_of_other_formulas": [{"formula": "FrGaS2", "space_group": "C2/c", "share_of_atoms": 0.5, "formation_energy_eV_per_atom": -1.229, "structure_is_by_analogy": true}, {"formula": "FrGaSe2", "space_group": "C2/c", "share_of_atoms": 0.5, "formation_energy_eV_per_atom": -1.13, "structure_is_by_analogy": true}], "energy_above_that_mixture_meV_per_atom": -1}, "structure": {"cell": {"a": 6.047, "b": 7.338, "c": 7.382, "alpha": 118.55, "beta": 105.81, "gamma": 98.01}, "sites": [["Fr", "2i", 0.2294, 0.1638, 0.371], ["Ga", "2i", 0.2447, 0.5011, 0.9971], ["Se", "2i", 0.4329, 0.2216, 0.9502], ["S", "2i", 0.1176, 0.6095, 0.2873]], "relaxed_in": "r²SCAN+rVV10", "before_relaxation": {"source": "a guess, made by putting other elements into another crystal's structure, with its cell estimated from like compounds, by learned potentials and a fit to DFT's volumes", "space_group": "P-1", "cell": {"a": 6.131, "b": 7.385, "c": 7.444, "alpha": 116.91, "beta": 102.52, "gamma": 101.11}, "sites": [["Fr", "2i", 0.2438, 0.1624, 0.3781], ["Ga", "2i", 0.2442, 0.5034, 0.9969], ["Se", "2i", 0.4113, 0.2146, 0.9378], ["S", "2i", 0.1006, 0.5951, 0.2788]]}}, "notes_on_the_results": {"notes": ["DFT reaches this structure both by itself and after a learned potential has taken the relaxation's first steps. No distortion of lower symmetry was looked for, except any that an order of spins or orbitals brings, so the crystal may be unstable against one.", "Through its 2 Se and 2 S, Ga shares edges with 2 Ga. That count leaves out Fr.", "The formation energy is relative to bcc Fr (a calculated form, as the solid has never been made), α-Ga, trigonal Se and orthorhombic S₈.", "The relaxed crystal is itself among the listed phases, one built by analogy with a form of CsGaSeS.", "No moments survive from a start with parallel spins.", "The band gap is indirect, from a point near k = (0.01, −0.09, 0.03) to a point near k = (0.36, −0.09, 0.39). The least direct gap lies at Γ. Here k is in the reciprocal axes of the conventional cell."]}, "run_times": {"relaxation_and_ground_state": ["The learned potential PET-MAD, first guess at the structure, which DFT may not use (8 atoms): 8 s on 4 vCPUs (AMD EPYC).", "r²SCAN+rVV10 single point, 3 runs (8 atoms, 36 k-points): from 32 s to 69 s (spin-polarised) on 4 vCPUs (Intel Xeon), summing to 2.8 min.", "r²SCAN+rVV10 single point (8 atoms, 150 k-points): 19 s on 16 vCPUs (Intel Xeon).", "r²SCAN+rVV10 relaxation, 4 runs (8 atoms, 36 k-points): from 13 s (2 steps) to 2.6 min (16 steps) on 16 vCPUs, summing to 4.9 min.", "r²SCAN+rVV10 single point with band energies (8 atoms, 36 k-points, bands at 154 k-points): 13 s on 16 vCPUs (Intel Xeon).", "r²SCAN+rVV10 single point with band energies, 2 runs (8 atoms, 36 k-points): 36 s (bands at 37 k-points) and 44 s (bands at 45 k-points) on 4 vCPUs (Intel Xeon).", "r²SCAN+rVV10+SOC single point with band energies (8 atoms, 36 k-points, bands at 15 k-points): 44 s on 16 vCPUs (Intel Xeon).", "Together these used 1.9 vCPU-hours."]}}